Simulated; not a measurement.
{"material": "P6₃/mmc Zr(10-11) on F-43m InP(110)", "family": "metals on semiconductors and insulators", "design": {"substrate": "InP", "film": "Zr", "fit": 1}, "method": "One abrupt interface between two stoichiometric slabs in vacuum, at 0 K, with the film strained to the substrate. Indices are on the axes of each space group's standard setting. Each crystal was relaxed beforehand in r²SCAN+rVV10 in VASP. The learned potential PET-MAD ranked its faces and endings, and with D3 chose the arrangement, and but for magnetic metals and some other magnets set the film's thinning and inner displacements and each slab's far face, which DFT holds as they are. r²SCAN+rVV10 in our DFT code (PAW, 480 eV, dipole correction) relaxed up to 6 Å on each side of the interface, and the same atoms of each slab alone, for up to three pairs of endings. The values are those of the pair with the highest work of separation less the cost of its two cuts, which is the potential's less what the bare slabs gain in DFT. Band edges are those of the unstrained bulk crystals in HSE06, plus any spin–orbit shift from r²SCAN in VASP, lined up by the atoms' potentials in each slab's middle, and followed to the interface along any field there.", "check_against_measurements": {"summary": "The barriers were compared with published measurements on 249 pairs, whatever face was measured and with a pair's two barriers related by its measured gap, and were 0.45 eV off for electrons and 0.53 for holes (root mean square), with the largest misses on wide gaps. Their differences between two substrates under one metal beat predicting none, though for electrons only narrowly without the gaps of over 5 eV, but those between two metals on one substrate didn't: they were 0.44 eV off against 0.38, though 70% of those measured at 0.2 eV or more had the right sign. The works were compared with those of 62 pairs, mostly from liquid drops on ceramics or glass and then raised by 28% (the median by which the solid metals' calculated surface energies exceed their liquids' measured surface tensions), and were 0.76 J/m² too high on average, most of all on nitrides, SiC and diamond, and their differences were worse than predicting none (1.04 against 0.54 J/m²). The dipole is unchecked. Where two metals' barriers were calculated to differ by 0.65 eV or more, the measured difference was typically a third of that, so a ranking of metals is the calculation's, and may not hold in real contacts. The 25 electron barriers that were calculated at 0.6 eV or less, with 1.5 eV or more for holes, were 0.5 eV too low on average. About a fifth of the library was added after this comparison: most of its magnets, ordered alloys and semimetals, every crystal of over 24 atoms, and those with Pr, Nd or a noble gas. Eleven electron barriers with those metals, seven of them Cr's, were then 0.77 eV off, or 0.43 without Cr on BN, which was 2.2 eV too low. Three more were stopped unfinished.", "properties": {"electron barrier": {"bar": "missed, with an error in a change of substrate of 0.63 eV, against a bar of 0.40 and 1.31 for predicting no change", "least_change_taken_as_resolved": "0.65 eV"}, "hole barrier": {"bar": "missed, with an error in a change of substrate of 0.80 eV, against a bar of 0.40 and 1.71 for predicting no change", "least_change_taken_as_resolved": "0.8 eV"}}, "failed": {"a barrier's change between two metals on one substrate": "an error of 0.44 eV, against a bar of 0.40 and 0.38 for predicting no change", "work of separation": "an error in a change of 1.04 J/m², against a bar of 0.45 and 0.54 for predicting no change"}}, "known_limit": "Against measurements of liquid metals on crystals with a gap, this method's works of separation did worse than predicting no change. They are those of ideal, clean faces, and can be many times the measured ones, above all on diamond, SiC and nitrides. Our DFT code often warns that a k-mesh, which is shifted off Γ, lacks the crystal's symmetry. For 107 bulk crystals with that warning, the HSE06 gaps were within 0.1 eV of VASP's. Its effect on the slabs is untested.", "warnings": ["Nothing tests how far the two crystals would react in time, or whether this interface could be grown. Other faces, endings or oxygen contents can give very different values."], "caution": "Some of these results are doubtful; see the notes after them.", "substrate": {"formula": "InP", "space_group": "F-43m", "lattice_lengths_A": [5.886, 5.886, 5.886], "face": "(110)", "cells_in_the_ending": 1, "outer_planes_before_relaxing": "InP, InP at 2.1 Å", "on_the_relaxed_bare_face": "each element's outermost atom lies at a depth of 0.0 Å for P and 0.7 Å for In", "hse06_gap_eV": 1.38, "r2scan_rvv10_gap_without_spin_orbit_coupling_eV": 1.06, "spin_orbit_coupling_included": true, "bare_ionisation_energy_eV": 5.61, "bare_electron_affinity_eV": 4.23}, "film": {"formula": "Zr", "space_group": "P6_3/mmc", "lattice_lengths_A": [3.236, 3.236, 5.14], "face": "(10-11)", "cells_in_the_ending": 1, "outer_planes_before_relaxing": "Zr, Zr at 0.4 Å, Zr at 2.5 Å, Zr at 2.9 Å", "note": "The lattice lengths are the unstrained crystal's, and the bare levels the strained film's.", "bare_work_function_eV": 3.73}, "fit": "5 cells of Zr(10-11) on 4 of InP(110), with [1-543] along [1-1-1], in 98.0 Å² and 138 atoms; the film is strained by +2.9% and +0.5% in the plane and −1.6% along its normal", "values": {"electron_barrier_eV": 0.45, "hole_barrier_eV": 0.93, "work_of_separation_J_per_m2": 3.08, "shortest_distance_across_A": 2.47, "interface_dipole_eV": -0.95}, "standard_errors": {}, "definitions": {"electron_barrier_eV": "The substrate's conduction edge less the Fermi level.", "hole_barrier_eV": "The Fermi level less the substrate's valence edge.", "work_of_separation_J_per_m2": "The energy to part the interface into two relaxed slabs, with the film still strained.", "shortest_distance_across_A": "The shortest distance between an atom of the substrate and one of the film.", "interface_dipole_eV": "How far joining raises the film's levels against the substrate's, from where a common vacuum level puts them."}, "search": ["the learned potential PET-MAD, with D3's dispersion, relaxed 32 placings, and has a work of separation of 3.18 J/m² for this one", "InP ends, before relaxing and in one cell of its face, in InP, InP at 2.1 Å", "Zr ends, before relaxing and in one cell of its face, in Zr, Zr at 0.4 Å, Zr at 2.5 Å, Zr at 2.9 Å"], "other_endings": [], "bonding": "shortest distance across 2.47 Å (Zr–P, the film's atom first); contacts within 1.17 times their covalent radii and 0.7 Å of both atoms' shortest: Zr–P 22.5 per nm² at 2.47–2.81 Å, Zr–In 13.3 per nm² at 3.00–3.49 Å", "structure": {"cell_A": [[8.324, 5.886, 0.0], [-8.324, 5.886, 0.0], [0.0, 0.0, 46.08]], "symbols": "In P In P In P In P In P In P In P In P In P In P In P In P In P In P In P In P In P In P In P In P In P In P In P In P In P In P In P In P In P In P In P In P In P In P In P In P In P In P In P In P In P In P In P In P Zr Zr Zr Zr Zr Zr Zr Zr Zr Zr Zr Zr Zr Zr Zr Zr Zr Zr Zr Zr Zr Zr Zr Zr Zr Zr Zr Zr Zr Zr Zr Zr Zr Zr Zr Zr Zr Zr Zr Zr Zr Zr Zr Zr Zr Zr Zr Zr Zr Zr", "substrate_atoms": 88, "positions_from_the_learned_potential_A": [[-4.16, 5.47, 7.23], [-2.08, 10.12, 6.57], [-2.08, 8.82, 8.79], [-4.16, 7.35, 8.89], [-4.16, 5.87, 10.98], [-2.08, 10.27, 10.92], [-2.08, 8.83, 13.03], [-4.16, 7.36, 13.03], [-4.16, 5.89, 15.11], [-2.08, 10.3, 15.11], [-2.08, 8.83, 17.19], [-4.16, 7.36, 17.19], [-4.16, 5.89, 19.27], [-2.08, 10.3, 19.27], [-2.08, 8.83, 21.35], [-4.16, 7.36, 21.35], [-4.18, 5.79, 23.33], [-2.08, 10.29, 23.45], [-2.07, 8.91, 25.62], [-4.2, 7.48, 25.17], [-3.84, 6.34, 27.32], [-0.78, 9.12, 29.28], [-0.0, 11.35, 7.23], [2.08, 4.23, 6.57], [2.08, 2.93, 8.79], [0.0, 1.47, 8.89], [0.0, 11.75, 10.98], [2.08, 4.38, 10.92], [2.08, 2.94, 13.03], [0.0, 1.47, 13.03], [0.0, 0.0, 15.11], [2.08, 4.41, 15.11], [2.08, 2.94, 17.19], [0.0, 1.47, 17.19], [0.0, 0.0, 19.27], [2.08, 4.41, 19.27], [2.08, 2.94, 21.35], [0.0, 1.47, 21.35], [0.01, 11.71, 23.37], [2.05, 4.48, 23.49], [1.97, 2.94, 25.52], [-0.05, 1.32, 25.5], [-6.46, 5.15, 27.23], [1.67, 3.58, 28.14], [-0.0, 5.47, 7.23], [2.08, 10.12, 6.57], [2.08, 8.82, 8.79], [0.0, 7.35, 8.89], [0.0, 5.87, 10.98], [2.08, 10.27, 10.92], [2.08, 8.83, 13.03], [0.0, 7.36, 13.03], [0.0, 5.89, 15.11], [2.08, 10.3, 15.11], [2.08, 8.83, 17.19], [0.0, 7.36, 17.19], [0.0, 5.89, 19.27], [2.08, 10.3, 19.27], [2.08, 8.83, 21.35], [0.0, 7.36, 21.35], [-0.01, 6.0, 23.55], [2.07, 10.23, 23.39], [2.12, 8.83, 25.54], [-0.01, 7.3, 25.84], [-1.17, 5.24, 27.31], [2.71, 8.88, 28.99], [4.16, 5.47, 7.23], [-2.08, 4.23, 6.57], [-2.08, 2.93, 8.79], [4.16, 7.35, 8.89], [4.16, 5.87, 10.98], [-2.08, 4.38, 10.92], [-2.08, 2.94, 13.03], [4.16, 7.36, 13.03], [4.16, 5.89, 15.11], [-2.08, 4.41, 15.11], [-2.08, 2.94, 17.19], [4.16, 7.36, 17.19], [4.16, 5.89, 19.27], [-2.08, 4.41, 19.27], [-2.08, 2.94, 21.35], [4.16, 7.36, 21.35], [4.18, 5.92, 23.51], [-2.04, 4.43, 23.4], [-2.02, 3.08, 25.56], [4.24, 7.37, 25.66], [5.01, 3.7, 28.07], [-2.0, 2.33, 29.31], [-5.33, 3.83, 39.51], [2.98, 6.41, 39.04], [-3.66, 2.6, 37.28], [4.65, 5.25, 36.74], [2.99, 7.14, 34.81], [-3.67, 3.94, 34.35], [4.6, 5.78, 32.56], [2.89, 8.35, 31.67], [-3.67, 4.37, 29.81], [4.3, 7.09, 28.26], [-2.0, 3.83, 39.51], [6.31, 6.41, 39.04], [-0.33, 2.6, 37.28], [-0.34, 11.14, 36.74], [6.32, 7.14, 34.81], [-0.34, 3.94, 34.35], [8.05, 5.88, 32.55], [-2.13, 2.5, 31.91], [-0.23, 4.21, 29.99], [0.04, 1.55, 28.03], [1.33, 3.83, 39.51], [-7.01, 6.41, 39.04], [3.0, 2.6, 37.28], [-5.34, 5.25, 36.74], [1.32, 1.25, 34.81], [2.98, 3.94, 34.35], [-5.22, 5.79, 32.34], [1.44, 2.63, 32.02], [3.02, 4.78, 30.07], [-5.52, 7.44, 29.56], [-0.33, 9.72, 39.51], [-0.35, 6.41, 39.04], [1.34, 8.49, 37.28], [1.32, 5.25, 36.74], [-0.34, 7.14, 34.81], [1.32, 9.83, 34.35], [1.19, 5.88, 32.27], [-0.43, 8.6, 31.9], [1.16, 10.62, 30.07], [0.92, 7.11, 29.0], [4.66, 3.83, 39.51], [-3.68, 6.41, 39.04], [-1.99, 8.49, 37.28], [-2.01, 5.25, 36.74], [-3.67, 7.14, 34.81], [-2.01, 9.83, 34.35], [-2.0, 5.81, 32.43], [-3.71, 8.57, 31.89], [6.35, 5.53, 30.16], [-2.18, 7.05, 29.66]], "relaxed_positions_A": [[-4.16, 5.47, 7.23], [-2.08, 10.12, 6.57], [-2.08, 8.82, 8.79], [-4.16, 7.35, 8.89], [-4.16, 5.87, 10.98], [-2.08, 10.27, 10.92], [-2.08, 8.83, 13.03], [-4.16, 7.36, 13.03], [-4.16, 5.89, 15.11], [-2.08, 10.3, 15.11], [-2.08, 8.83, 17.19], [-4.16, 7.36, 17.19], [-4.16, 5.89, 19.27], [-2.08, 10.3, 19.27], [-2.08, 8.83, 21.35], [-4.16, 7.36, 21.35], [-4.22, 5.78, 23.34], [-2.1, 10.28, 23.48], [-2.07, 8.89, 25.67], [-4.19, 7.47, 25.2], [-4.04, 6.24, 27.38], [-0.71, 9.1, 29.34], [-0.0, 11.35, 7.23], [2.08, 4.23, 6.57], [2.08, 2.93, 8.79], [0.0, 1.47, 8.89], [0.0, 11.75, 10.98], [2.08, 4.38, 10.92], [2.08, 2.94, 13.03], [0.0, 1.47, 13.03], [0.0, 0.0, 15.11], [2.08, 4.41, 15.11], [2.08, 2.94, 17.19], [0.0, 1.47, 17.19], [0.0, 0.0, 19.27], [2.08, 4.41, 19.27], [2.08, 2.94, 21.35], [0.0, 1.47, 21.35], [0.02, 11.62, 23.27], [2.05, 4.52, 23.45], [2.04, 3.01, 25.49], [0.1, 1.22, 25.42], [-6.97, 5.42, 27.25], [1.72, 3.92, 28.14], [-0.0, 5.47, 7.23], [2.08, 10.12, 6.57], [2.08, 8.82, 8.79], [0.0, 7.35, 8.89], [0.0, 5.87, 10.98], [2.08, 10.27, 10.92], [2.08, 8.83, 13.03], [0.0, 7.36, 13.03], [0.0, 5.89, 15.11], [2.08, 10.3, 15.11], [2.08, 8.83, 17.19], [0.0, 7.36, 17.19], [0.0, 5.89, 19.27], [2.08, 10.3, 19.27], [2.08, 8.83, 21.35], [0.0, 7.36, 21.35], [-0.02, 6.03, 23.58], [2.07, 10.17, 23.44], [2.0, 8.96, 25.75], [-0.05, 7.23, 25.91], [-1.26, 5.17, 27.38], [2.78, 8.81, 29.03], [4.16, 5.47, 7.23], [-2.08, 4.23, 6.57], [-2.08, 2.93, 8.79], [4.16, 7.35, 8.89], [4.16, 5.87, 10.98], [-2.08, 4.38, 10.92], [-2.08, 2.94, 13.03], [4.16, 7.36, 13.03], [4.16, 5.89, 15.11], [-2.08, 4.41, 15.11], [-2.08, 2.94, 17.19], [4.16, 7.36, 17.19], [4.16, 5.89, 19.27], [-2.08, 4.41, 19.27], [-2.08, 2.94, 21.35], [4.16, 7.36, 21.35], [4.18, 5.95, 23.51], [-2.05, 4.43, 23.42], [-2.09, 3.05, 25.56], [4.13, 7.42, 25.66], [5.05, 3.76, 28.14], [-2.01, 2.51, 29.32], [-5.28, 3.81, 39.54], [3.03, 6.4, 39.07], [-3.61, 2.59, 37.31], [4.7, 5.23, 36.77], [3.04, 7.12, 34.84], [-3.63, 3.92, 34.38], [4.81, 5.75, 32.52], [2.99, 8.25, 31.69], [-3.7, 4.43, 29.93], [4.4, 7.1, 28.25], [-1.95, 3.81, 39.54], [6.36, 6.4, 39.07], [-0.28, 2.59, 37.31], [-0.3, 11.12, 36.77], [6.37, 7.12, 34.84], [-0.3, 3.92, 34.38], [8.02, 5.82, 32.59], [-2.15, 2.52, 31.93], [-0.2, 4.3, 30.08], [-0.07, 2.16, 27.7], [1.38, 3.81, 39.54], [-6.96, 6.4, 39.07], [3.05, 2.59, 37.31], [-5.29, 5.23, 36.77], [1.37, 1.23, 34.84], [3.03, 3.92, 34.38], [-5.18, 5.82, 32.34], [1.46, 2.63, 32.08], [3.09, 4.8, 30.16], [-5.68, 7.54, 29.54], [-0.29, 9.7, 39.54], [-0.3, 6.4, 39.07], [1.39, 8.47, 37.31], [1.37, 5.23, 36.77], [-0.29, 7.12, 34.84], [1.37, 9.81, 34.38], [1.26, 5.87, 32.37], [-0.36, 8.55, 31.94], [1.29, 10.54, 30.17], [1.0, 7.01, 29.01], [4.71, 3.81, 39.54], [-3.63, 6.4, 39.07], [-1.94, 8.47, 37.31], [-1.96, 5.23, 36.77], [-3.62, 7.12, 34.84], [-1.96, 9.81, 34.38], [-1.94, 5.85, 32.46], [-3.62, 8.55, 31.94], [6.66, 5.73, 29.93], [-2.22, 7.08, 29.63]], "largest_force_eV_per_A": 0.056}, "notes_on_the_results": {"warnings": ["The joined cell has rearranged, moving an atom of P in InP by 2.6 Å and an atom of Zr in Zr by 2.1 Å, and another search could end elsewhere.", "The crystals have begun to react or mix, and the values include that. These atoms have lost at least half of their shortest bonds to their own crystal, and are bonded to the other: 4 In of InP (from P to Zr), 4 P of InP (from In to Zr) and 1 Zr of Zr (from Zr to P)."]}, "run_times": ["structure search with the learned potential PET-MAD and D3 (138 atoms): 376 s on 16 vCPUs (AMD EPYC).", "r²SCAN+rVV10 potentials and edges of a bulk crystal in our DFT code (2 atoms): 13 s on 16 vCPUs (Intel Xeon).", "HSE06 band edges of a bulk crystal in our DFT code (2 atoms): 19 s on 16 vCPUs (Intel Xeon).", "r²SCAN+rVV10 relaxation of a slab in our DFT code, 3 runs (50 to 138 atoms): 89 to 1,259 s each on 16 vCPUs (AMD EPYC, Intel Xeon).", "r²SCAN+rVV10 single point of a slab in our DFT code (138 atoms): 181 s on 60 vCPUs (AMD EPYC).", "r²SCAN+rVV10 single point of a slab in our DFT code, 2 runs (50 to 88 atoms): 74 to 126 s each on 16 vCPUs (AMD EPYC)."]}